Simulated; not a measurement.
{"series": "added HF (9/4 for each (1×1) cell), on bare (001) faces of the class: oxide", "what_changes": "the material, and with it the slab's cell and thickness", "about": "These values are gathered from the members' own records, and the series may have further members that aren't given here. A pair of members is compared in the methods that have both. The methods disagree on it if two put it in opposite orders, each by more than any stated margin, and it's otherwise too close to tell if one is within that margin. Signs are counted likewise. A percentage is null where the mean size is within the margin. Agreement between methods doesn't show that they're right.", "quantities": [{"quantity": "the mean energy of HF(g) → HF(surface, split or whole), in eV", "methods_and_checks": ["r²SCAN+rVV10, on the lowest structures that a search on learned potentials and DFT's relaxations found. A mean or a change counts from the starting surface. RPBE, rev-vdW-DF2 and HSE06 are single points on the r²SCAN+rVV10 structures and lattice, and of those only rev-vdW-DF2 has dispersion. The cell keeps the untreated lattice, so a modified layer can be strained. Energies have no zero-point, thermal or spin–orbit terms, and none is a barrier. These values haven't been checked against measurements. The starting surface is a rearranged form, which a search with nothing added found below the surface as it was first made."], "members": [{"member": "a rearranged form of bare monoclinic HfO₂(001), at 8.5 per nm²", "note": "Back bonds broken in the cell: 2. Added atoms that lie beneath a neighbour, other than H on N, O or a halogen: 0. Still whole: 0 of the 9 HF. New bonds among the surface's own atoms: 1 Hf–O. These changes count from the rearranged start. Of the back bonds of the surface as it was first made it breaks fewer (1), so some may only undo that rearrangement. Formed, and still on the surface: 1 H₂O (1 bonded to an atom of the surface).", "r²SCAN+rVV10": -2.02, "RPBE": -1.18, "rev-vdW-DF2": -1.73, "HSE06": -1.68}, {"member": "a rearranged form of bare monoclinic ZrO₂(001), at 8.4 per nm²", "note": "Back bonds broken in the cell: 2. Added atoms that lie beneath a neighbour, other than H on N, O or a halogen: 0. Still whole: 0 of the 9 HF. New bonds among the surface's own atoms: 1 Zr–O. These changes count from the rearranged start. Of the back bonds of the surface as it was first made it breaks fewer (1), so some may only undo that rearrangement. Formed, and still on the surface: 1 H₂O (1 bonded to an atom of the surface).", "r²SCAN+rVV10": -1.92, "RPBE": -1.11, "rev-vdW-DF2": -1.67, "HSE06": -1.59}], "agreement": {"margin": 0.03, "all methods": {"on_each_member's_sign": {"agree": 2, "disagree": 0}, "on_each_pair's_order": {"agree": 1, "disagree": 0}}, "RPBE against r²SCAN+rVV10": {"on_each_member's_sign": {"agree": 2, "disagree": 0}, "on_each_pair's_order": {"agree": 1, "disagree": 0}, "mean_difference": 0.825, "mean_absolute_difference_as_percent_of_the_mean_size": 41.9, "mean_absolute_difference_in_changes_between_members_as_percent_of_their_mean_size": 30.0}, "rev-vdW-DF2 against r²SCAN+rVV10": {"on_each_member's_sign": {"agree": 2, "disagree": 0}, "on_each_pair's_order": {"agree": 1, "disagree": 0}, "mean_difference": 0.27, "mean_absolute_difference_as_percent_of_the_mean_size": 13.7, "mean_absolute_difference_in_changes_between_members_as_percent_of_their_mean_size": 40.0}, "HSE06 against r²SCAN+rVV10": {"on_each_member's_sign": {"agree": 2, "disagree": 0}, "on_each_pair's_order": {"agree": 1, "disagree": 0}, "mean_difference": 0.335, "mean_absolute_difference_as_percent_of_the_mean_size": 17.0, "mean_absolute_difference_in_changes_between_members_as_percent_of_their_mean_size": 10.0}}}, {"quantity": "the rise of the vacuum level over the slab's inside, in eV", "methods_and_checks": ["r²SCAN+rVV10, on the lowest structures that a search on learned potentials and DFT's relaxations found. A mean or a change counts from the starting surface. RPBE, rev-vdW-DF2 and HSE06 are single points on the r²SCAN+rVV10 structures and lattice, and of those only rev-vdW-DF2 has dispersion. The cell keeps the untreated lattice, so a modified layer can be strained. Energies have no zero-point, thermal or spin–orbit terms, and none is a barrier. These values haven't been checked against measurements. The starting surface is a rearranged form, which a search with nothing added found below the surface as it was first made. A rebuilt layer's shift of levels depends on the structure that its search ended in, which all the methods share. In 76 such layers a second search moved it by a mean 22% (0.24 eV) in r²SCAN+rVV10, and by up to 2 eV, with a change of sign. It moved 78 plain overlayers' shifts by a mean 4%, and seven of those by 0.05 to 0.5 eV."], "members": [{"member": "a rearranged form of bare monoclinic HfO₂(001), at 8.5 per nm²", "r²SCAN+rVV10": -0.49, "RPBE": -0.43, "rev-vdW-DF2": -0.5, "HSE06": -0.45}, {"member": "a rearranged form of bare monoclinic ZrO₂(001), at 8.4 per nm²", "r²SCAN+rVV10": -0.31, "RPBE": -0.26, "rev-vdW-DF2": -0.33, "HSE06": -0.28}], "agreement": {"margin": 0.03, "all methods": {"on_each_member's_sign": {"agree": 2, "disagree": 0}, "on_each_pair's_order": {"agree": 1, "disagree": 0}}, "RPBE against r²SCAN+rVV10": {"on_each_member's_sign": {"agree": 2, "disagree": 0}, "on_each_pair's_order": {"agree": 1, "disagree": 0}, "mean_difference": 0.055, "mean_absolute_difference_as_percent_of_the_mean_size": 13.7, "mean_absolute_difference_in_changes_between_members_as_percent_of_their_mean_size": 5.6}, "rev-vdW-DF2 against r²SCAN+rVV10": {"on_each_member's_sign": {"agree": 2, "disagree": 0}, "on_each_pair's_order": {"agree": 1, "disagree": 0}, "mean_difference": -0.015, "mean_absolute_difference_as_percent_of_the_mean_size": 3.8, "mean_absolute_difference_in_changes_between_members_as_percent_of_their_mean_size": 5.6}, "HSE06 against r²SCAN+rVV10": {"on_each_member's_sign": {"agree": 2, "disagree": 0}, "on_each_pair's_order": {"agree": 1, "disagree": 0}, "mean_difference": 0.035, "mean_absolute_difference_as_percent_of_the_mean_size": 8.7, "mean_absolute_difference_in_changes_between_members_as_percent_of_their_mean_size": 5.6}}}]}